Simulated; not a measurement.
{"property": "segregation of a dopant, solute or vacancy to a planar fault", "host": "InN", "host_structure": "wurtzite", "fault": "inversion domain boundary of the type IDB* on (1 0 -1 0)", "guest": "O on a site of N, at a charge of +1", "series": ["Guests on sites of N at the inversion domain boundary of the type IDB* on (1 0 -1 0) in wurtzite InN"], "definition": "A segregation energy is that of the cell with the guest at a site, less that with it at the reference, 8.2 Å from the fault's middle. A negative one means that the fault binds the guest. The two elements change places across the boundary, and one side is shifted by c/2, so that as built no like atoms bond. The cell has a uniform background of opposite charge, and no free carriers. The record is for this charge alone, which needn't be the stable one.", "method": "r²SCAN, with plane waves and PAW, in a fixed periodic cell of 288 sites, in which the faults lie 18 Å apart and the guest 10.6 Å from its images. The learned potential PET-MAD, which knows no charge, relaxed 24 starts, with the guest or its neighbours pushed off each site. r²SCAN relaxed every atom, from each ideal site, shaken and without symmetry. The plane waves faded out smoothly about a cutoff of 540 eV, with Gaussian smearing of 0.01 eV, and energies are taken to zero width. The k-mesh was 2×2×1, shifted off Γ. The DFT code's search for lower electronic states ran on each final structure, and included magnetic ones. HSE06 and PBEsol repeated the main sites as single points on r²SCAN's structures, at 510 and 510 eV. The structures were scaled by 0.998 for PBEsol, which brings the pure host to that functional's own volume. There is no spin–orbit coupling, and no vibration or temperature. Neighbours are listed out to 2.64 Å, or to 1.22 times the nearest one's distance if that is more.", "known_errors": "No segregation energy has been checked against a measurement. Wider or longer cells moved ten guests' energies by 0.003 eV (3%) on average, and at most by 0.019. A search with about three times the starts, and harder shakes, changed one of 32 cases drawn at random by over 0.01 eV: an interstitial H, by 0.08. None of those guests had a lone pair.", "segregation_energy_on_the_site_nearest_the_fault's_middle_eV": {"r2SCAN": -0.159, "HSE06": -0.165, "PBEsol": -0.156}, "agreement": "The methods agree on the sign. They span 0.009, or 6% of their mean size.", "sites": [{"height_ang": -1.08, "segregation_energy_eV": {"r2SCAN": -0.159, "HSE06": -0.165, "PBEsol": -0.156}, "r2SCAN": {"without_the_guest": {"neighbours_ang": "2 In at 2.141, 1 In at 2.161, 1 In at 2.207", "bader_charge_e": -1.56}, "neighbours_ang": "2 In at 2.203, 1 In at 2.233, 1 In at 2.295", "move_off_the_site_ang": 0.01, "bader_charge_e": -1.32, "gap_on_a_mesh_that_misses_the_band_edges_eV": 1.07}}, {"height_ang": -2.08, "segregation_energy_eV": {"r2SCAN": 0.056, "HSE06": 0.064, "PBEsol": 0.05}, "r2SCAN": {"without_the_guest": {"neighbours_ang": "2 In at 2.145, 2 In at 2.166", "bader_charge_e": -1.55}, "neighbours_ang": "2 In at 2.207, 1 In at 2.237, 1 In at 2.245", "move_off_the_site_ang": 0.01, "bader_charge_e": -1.31, "gap_on_a_mesh_that_misses_the_band_edges_eV": 1.06}}, {"height_ang": -4.13, "segregation_energy_eV": {"r2SCAN": -0.028}, "r2SCAN": {"without_the_guest": {"neighbours_ang": "2 In at 2.160, 2 In at 2.167", "bader_charge_e": -1.55}, "neighbours_ang": "2 In at 2.228, 1 In at 2.238, 1 In at 2.250", "move_off_the_site_ang": 0.01, "bader_charge_e": -1.31, "gap_on_a_mesh_that_misses_the_band_edges_eV": 1.07}}, {"height_ang": -5.15, "segregation_energy_eV": {"r2SCAN": 0.011}, "r2SCAN": {"without_the_guest": {"neighbours_ang": "3 In at 2.160, 1 In at 2.171", "bader_charge_e": -1.55}, "neighbours_ang": "2 In at 2.228, 1 In at 2.237, 1 In at 2.245", "move_off_the_site_ang": 0.01, "bader_charge_e": -1.31, "gap_on_a_mesh_that_misses_the_band_edges_eV": 1.07}}, {"height_ang": -7.2, "segregation_energy_eV": {"r2SCAN": -0.006}, "r2SCAN": {"without_the_guest": {"neighbours_ang": "3 In at 2.162, 1 In at 2.170", "bader_charge_e": -1.55}, "neighbours_ang": "2 In at 2.231, 1 In at 2.238, 1 In at 2.243", "move_off_the_site_ang": 0.01, "bader_charge_e": -1.31, "gap_on_a_mesh_that_misses_the_band_edges_eV": 1.09}}, {"height_ang": -8.22, "role": "the reference", "stands_at_eV": 0.0, "r2SCAN": {"without_the_guest": {"neighbours_ang": "3 In at 2.161, 1 In at 2.171", "bader_charge_e": -1.55}, "neighbours_ang": "2 In at 2.231, 1 In at 2.235, 1 In at 2.243", "move_off_the_site_ang": 0.01, "bader_charge_e": -1.31, "gap_on_a_mesh_that_misses_the_band_edges_eV": 1.09}}], "clean_fault_r2SCAN": {"energy_mJ_per_m2": 209, "expansion_along_the_normal_ang": 0.058, "volume_for_each_site_ang3": 15.64}, "perfect_crystal_r2SCAN": {"space_group": "P6_3mc (186)", "unstrained_cell_to_which_the_indices_refer": {"a_ang": 3.548, "b_ang": 3.548, "c_ang": 5.722, "alpha": 90.0, "beta": 90.0, "gamma": 120.0}, "bulk_modulus_at_fixed_shape_and_sites_GPa": 140, "unstrained_gap_eV": 0.08}, "structures_r2SCAN": {"about": "The atoms are those nearest the guest, in Å from it, with z along the fault's normal.", "cell_ang": [[10.643, 0.0, 0.0], [0.0, 11.444, 0.0], [0.0, 0.0, 36.984]], "at_a_height_of_-1.08_ang": ["O 0.000 0.000 0.000", "In -1.824 -0.694 -1.022", "In 1.824 -0.694 -1.022", "In -0.001 -0.002 2.233", "In -0.001 2.295 0.021", "N -0.001 2.162 2.143", "N -1.761 -2.835 -0.990", "N 1.761 -2.835 -0.990", "N 1.771 2.856 -0.997", "N -1.772 2.856 -0.997", "N -1.760 0.013 -3.036", "N 1.760 0.013 -3.036", "N 3.538 0.001 0.013", "N -3.538 0.001 0.013", "In 0.000 -3.551 0.003", "N -1.775 -0.708 3.150", "N 1.773 -0.708 3.150"], "at_the_reference": ["O 0.000 0.000 0.000", "In -1.831 -0.711 1.056", "In 1.831 -0.711 1.056", "In 0.000 -0.710 -2.119", "In 0.000 2.243 0.000", "N 1.774 2.837 1.024", "N 0.000 2.838 -2.047", "N -1.773 2.837 1.024", "N 0.000 -2.854 -2.034", "N -1.764 -2.854 1.016", "N 1.764 -2.854 1.016", "N 1.761 0.008 3.062", "N -1.761 0.008 3.062", "N 1.774 0.007 -3.056", "N -1.774 0.007 -3.056", "N 3.539 0.004 -0.011", "N -3.539 0.005 -0.011", "In 0.000 -3.574 0.000"]}, "run_times": ["r²SCAN relaxation of the perfect crystal, in the DFT code (4 atoms): 14 s on 8 vCPUs (AMD EPYC).", "a search of a boundary's structures on the learned potential PET-MAD (48 atoms): 53 s on 16 vCPUs (AMD EPYC).", "r²SCAN relaxation of a fault, with single points of it and of the perfect crystal, in the DFT code (48 atoms): 321 s on 16 vCPUs (AMD EPYC).", "a search of a guest's sites and forms on the learned potential PET-MAD (288 atoms): 122 s on 16 vCPUs (Intel Xeon).", "r²SCAN runs of the wide cell without a guest, in the DFT code, 2 runs (288 atoms): 57 to 540 s each on 16 vCPUs (Intel Xeon).", "r²SCAN relaxation and single point of a guest at one site, in the DFT code, 6 runs (288 atoms): 1,034 to 1,406 s each on 16 vCPUs (AMD EPYC, Intel Xeon, Intel Xeon 6975P-C).", "HSE06 single points on r²SCAN's structures, in the DFT code (288 atoms): 9,930 s on 60 vCPUs (Intel Xeon).", "PBEsol search for the perfect crystal's volume, in the DFT code (4 atoms): 5 s on 8 vCPUs (AMD EPYC).", "PBEsol single points on r²SCAN's structures, in the DFT code, 3 runs (288 atoms): 22 s each on one H100."]}